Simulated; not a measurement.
{"property": "local vibrational modes of a defect", "host": "silicon", "formula": "Si", "defect": "Se on a site of Si paired with an interstitial H", "symbol": "Se_Si–H_i", "charge": "0", "space_group_of_the_host": "Fd-3m", "series": ["Local modes of an interstitial H paired with another defect, in silicon", "Local modes of Se_Si–H_i in silicon, by charge", "Local modes of Se_Si–H_i(0) across hosts"], "method": "Every value is calculated by DFT, and not measured, in the plane-wave PAW program VASP 6.6.1, and is in the meta-GGA r²SCAN unless it's under another method's name. The cell has 216 sites, on the lattice of r²SCAN in our DFT code, with one mean-value k-point, a cutoff of 500 eV and the PAW files H_GW, Se_GW and Si. Each run began with a rough one in PBEsol. The form and spin that it starts from were the lowest at this charge in HSE06, in a search of many sites, shapes and spins in our DFT code, on an earlier build, in which this charge is stable for some Fermi levels. That leaves out states whose carrier spreads into the host's bands. Such a search misses a lower form in about 4% of cases. r²SCAN relaxed that start, and moved the light atom (H#1) by ±0.02 Å along three axes. The other force constants began as the perfect supercell's in r²SCAN, with guessed springs for new bonds. Those that a local mode needs were then calculated, by further moves along it, until at least 95% of it lay along calculated moves. That analysis is by our own code. To compare methods, r²SCAN, the screened hybrid HSE06 and the GGAs PBEsol and RPBE were each set to relax the defect in a cell of 64 sites with one k-point, and to move it there along the highest of those modes, up to three (only the highest of a degenerate set), allowing for a small change in their shape. All keep that one lattice. Each method's own would change its values. A stretch's anharmonic levels solve Schrödinger's equation on r²SCAN's curve along that mode alone. That leaves out its coupling to bends, rotation and the neighbours' own motion, which matters most for H between two atoms or in a strong hydrogen bond. There is no dispersion term, spin–orbit coupling, temperature or zero-point expansion of the lattice.", "lab_check": "For modes of H, r²SCAN passed a check against 43 measured lines, mostly stretches, in Si, Ge, III–V and II–VI compounds and oxides. Taking the anharmonic fundamental where one is given, it was 3.3% off on average and 12% at worst, and its changes between defects in one host were 15% off, with the right sign in all 61 that were over 3%. Ten of those stretches have only a harmonic value, which was 5% too high on average. With the same anharmonic shifts, HSE06 was about 4% off (mostly too high), PBEsol 6% (mostly too low) and RPBE 3%. Over both H and heavier atoms, 45 isotope shifts were 4.6% off. Most of the measured lines were read in abstracts, reviews and tables, and no mode in a gap of the host's bands was among them.", "known_error": "In four defects in silicon, a 2×2×2 k-mesh changed the local modes in this cell by at most 1.3%. But it changed the two of H beside Pt by 6% and 25%, and H beside Ag didn't converge on it, so a defect with a deep level and a soft bond can be much further off. Harder PAW files at 950 eV changed 115 defects' modes by 0.5% on average and 7% at most. Moving every atom changed three defects' by at most 0.2%. A mode near a band's edge can count as local in one cell and not in another, and one can be missed if it's weakly localised, above all in a gap, or if it lies mostly on a displaced neighbour. Under 1,000 cm⁻¹ HSE06's values, which come from its forces, are now and then rough. ", "definitions": "A local mode here lies outside the perfect crystal's phonon bands (over 1% above their top, or in a gap and 2.5% clear of them), and has at least 30% of its kinetic energy on the light atoms and their neighbours. The defect's other atoms may have modes of their own, which are given apart, and only where they were calculated and lie over 2% above the bands. The point group is that of the atoms within about 3 Å of the defect, to 0.05 Å. Modes that it makes degenerate are given as one, at their mean, since the cell's shape and its k-points can split them, and can lower the point group too. Wavenumbers are harmonic unless they're called anharmonic, and are for each element's commonest isotope. Whether a mode shows in infrared absorption or Raman scattering isn't calculated. A light atom's force constants and own wavenumbers are with every other atom held, along its three principal axes, and aren't lines of a spectrum. Its quartiles are those of the wavenumbers among which its kinetic energy along that axis is shared once all atoms move. Inside the host's bands these are rough, since they rest mostly on the perfect crystal's force constants, and are no sharp lines. A small v is a vacancy.", "notes": ["In the search this charge was stable over less than 0.15 eV of Fermi levels in HSE06 and not stable in r²SCAN, so it may not occur in equilibrium.", "In r²SCAN an empty level lies only 0.20 eV above a filled one of the same spin, which can soften its modes too much."], "structure_in_r²SCAN": {"shape": "One Se lies on a 4-fold site of Si, with 3 Si at 2.45 to 2.46 Å. One H lies between the sites, with 1 Si at 1.52 Å. Those two atoms are 4.70 Å apart.", "point_group": "C3v", "atoms_Å": {"H#1": "0.000 0.000 0.000", "Si#2": "0.876 0.877 -0.876", "Se#3": "2.711 2.712 -2.712"}, "largest_force_left_eV/Å": 0.008}, "electrons_in_r²SCAN": {"net_spin_μB": 1, "least_gap_within_one_spin_at_the_k_point_eV": 0.2, "energies_of_other_net_spins_above_it_unrelaxed_with_64_sites_and_one_k_point_eV": {"3 μB": 1.37}}, "top_of_the_host's_phonon_bands_in_r²SCAN": "519 cm⁻¹, from the force constants of a perfect cell of 216 sites.", "local_modes": [{"r²SCAN_wavenumber_cm⁻¹": 1946, "degeneracy": 1, "lies": "275% above the host's phonon bands", "motion": "It mainly stretches Si#2–H#1.", "shares_of_its_kinetic_energy": {"H#1": 0.97, "Si#2": 0.03}, "moves_for_a_longest_of_1": {"H#1": "-0.58 -0.58 0.58"}, "changes_of_bonds_with_those_moves": {"H#1–Si#2": 1.03}, "direction_of_H#1's_move": "0° from a ⟨111⟩ direction", "isotopes_in_r²SCAN": [{"change": "D in place of H at H#1", "wavenumber_cm⁻¹": 1396, "shift_cm⁻¹": -549.7, "ratio_of_H's_to_D's": 1.394}, {"change": "³⁰Si in place of ²⁸Si at Si#2", "wavenumber_cm⁻¹": 1944, "shift_cm⁻¹": -1.8}], "anharmonic_in_r²SCAN": {"fundamental_cm⁻¹": 1855, "change_from_the_harmonic_%": -4.7, "first_overtone_cm⁻¹": 3618, "fundamental_with_D_cm⁻¹": 1350, "ratio_of_H's_to_D's": 1.375, "change_in_Si#2–H#1_in_Å_and_energy_in_eV": ["-0.340 1.434", "-0.170 0.263", "0.000 0.000", "0.170 0.149", "0.340 0.459", "0.509 0.809"]}, "by_method_with_64_sites_and_one_k_point_cm⁻¹": {"r²SCAN": 1938, "HSE06": 1928, "PBEsol": 1764, "RPBE": 1816}, "methods'_range_as_%_of_their_mean": 9.4}, {"r²SCAN_wavenumber_cm⁻¹": 801, "degeneracy": 2, "split_in_this_cell_into_cm⁻¹": [801, 801], "lies": "54% above the host's phonon bands", "motion": "H#1 moves across its bond to Si#2: a bend, or wag.", "shares_of_its_kinetic_energy": {"H#1": 0.98}, "isotopes_in_r²SCAN": [{"change": "D in place of H at H#1", "wavenumber_cm⁻¹": 573, "shift_cm⁻¹": -228.1, "ratio_of_H's_to_D's": 1.398}], "by_method_with_64_sites_and_one_k_point_cm⁻¹": {"r²SCAN": 826, "HSE06": 834, "PBEsol": 764, "RPBE": 788}, "methods'_range_as_%_of_their_mean": 8.6}], "light_atoms_in_r²SCAN": [{"atom": "H#1", "neighbours_Å": {"Si#2": 1.518}, "principal_axes": [{"axis": "-0.58 -0.58 0.58", "force_constant_eV/Å²": 13.6, "own_wavenumber_cm⁻¹": 1918, "quartiles_cm⁻¹": [1950, 1950, 1950]}, {"axis": "-0.75 0.66 -0.09", "force_constant_eV/Å²": 2.35, "own_wavenumber_cm⁻¹": 796, "quartiles_cm⁻¹": [800, 800, 800]}, {"axis": "0.33 0.49 0.81", "force_constant_eV/Å²": 2.35, "own_wavenumber_cm⁻¹": 796, "quartiles_cm⁻¹": [800, 800, 800]}], "harmonic_zero_point_energy_saved_by_D_meV": 63}], "bonds_by_method_with_64_sites_and_one_k_point_Å": {"H#1–Si#2": {"r²SCAN": 1.518, "HSE06": 1.525, "PBEsol": 1.557, "RPBE": 1.542}}, "host_crystal": {"primitive_cell_Å": ["0.0000 2.7221 -2.7221", "-2.7221 -2.7221 0.0000", "0.0000 2.7221 2.7221"], "supercell_matrices": {"216 sites": [[-3, -6, -3], [-3, 0, 3], [-3, 0, -3]], "64 sites": [[-2, -4, -2], [-2, 0, 2], [-2, 0, -2]]}}, "run_times": ["r²SCAN relaxation, force constants and local modes, in VASP, in the main cell (217 atoms): 8,759 s on 32 vCPUs (AMD EPYC).", "r²SCAN relaxation and displacements, in VASP, in the small cell (65 atoms): 268 s on 16 vCPUs (AMD EPYC).", "HSE06 relaxation and displacements, in VASP, in the small cell (65 atoms): 792 s on 32 vCPUs (AMD EPYC).", "PBEsol relaxation and displacements, in VASP, in the small cell (65 atoms): 191 s on 16 vCPUs (AMD EPYC).", "RPBE relaxation and displacements, in VASP, in the small cell (65 atoms): 139 s on 16 vCPUs (AMD EPYC).", "r²SCAN single point at another spin, in VASP, in the small cell (65 atoms): 38 s on 16 vCPUs (AMD EPYC)."]}